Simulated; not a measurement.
{"formula": "V3Pd5", "space_group": "Cmmm", "property": "plasma frequency and Fermi velocity", "method": {"name": "r²SCAN", "program": "The DFT code and BoltzTraP2 26.3.1", "known_error": "In our tests on 28 metals, its plasma frequencies missed the measured ones by 13% in the median and were mostly too high, most of all in the magnets Fe and FeSn, at 1.7 and 2.6 times the measured."}, "notes": ["BoltzTraP2 interpolated the bands from 5067 irreducible k-points. The sums over the Fermi surface are at 300 K, without spin–orbit coupling, averaged over magnetic domains. The plasma frequency is Drude's, unscreened. All electrons are taken to have one mean free path λ, which isn't calculated. Correlations that make electrons heavier are left out.", "These are the figures of the magnetic order that is given, and can change much with that order.", "The remaining notes are on the crystal's structure and ground state.", "r²SCAN can give a metal moments that are too large, or that the real one lacks, and can choose the wrong order.", "r²SCAN's large moments on V made several metals' volumes over 5% too large in our tests."], "values": {"plasma_frequency_eV": 2.63, "rms_fermi_velocity_1e5_m_per_s": 1.94, "resistivity_times_mean_free_path_1e-16_ohm_m2": 15.4, "lowest_plasma_frequency_eV": 2.32, "highest_plasma_frequency_eV": 2.99, "resistivity_times_mean_free_path_along_best_axis_1e-16_ohm_m2": 13.2, "resistivity_times_mean_free_path_along_worst_axis_1e-16_ohm_m2": 17.2}, "structure": {"cell": {"a": 7.874, "b": 7.723, "c": 3.852}, "sites": [["V", "2a", 0, 0, 0], ["V", "4h", 0.2616, 0, 0.5], ["Pd", "2b", 0.5, 0, 0], ["Pd", "4e", 0.25, 0.25, 0], ["Pd", "4j", 0, 0.2357, 0.5]], "relaxed_in": "r²SCAN", "starting_structure": "a guess, made by putting other elements into another crystal's structure, and relaxing or resizing it with learned potentials"}, "ground_state": {"method": "r²SCAN", "program": "dft", "energy_above_hull_meV_per_atom": 51, "magnetic_order": "antiferromagnetic"}, "notes_on_the_results": {"notes": ["The plasma frequency is 2.99 eV along a, 2.52 along c and 2.32 along b, with a root mean square of 2.63. On their own k-mesh, these sums have 1.02 states per eV and atom at the Fermi level.", "The resistivity times λ is 13.2 × 10⁻¹⁶ Ω m² along a, 16.3 along c and 17.2 along b, with a harmonic mean of 15.4."]}, "run_times": {"this_property": ["r²SCAN single point with band energies, 36 runs (16 atoms, 405 k-points, spin-polarised): from 48 s (bands at 86 k-points) to 3.2 min (bands at 303 k-points) on 16 vCPUs (Intel Xeon), summing to 69 min.", "BoltzTraP2, band interpolation and Boltzmann transport, 4 runs (16 atoms, 26 bands): from 7 s (632 irreducible k-points) to 22 s (1,814 irreducible k-points) on 4 vCPUs (Intel Xeon), summing to 45 s.", "BoltzTraP2, band interpolation and Boltzmann transport (16 atoms, 26 bands, 5,067 irreducible k-points): 67 s on 32 vCPUs (Intel Xeon).", "Together these used 19 vCPU-hours."]}}